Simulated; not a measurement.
{"material": "amorphous La₆₅Si₃₅ oxynitride with 12% N", "family": "silicate, aluminate and oxynitride glasses", "design": {"Al": 0, "Mg": 0, "Sr": 0, "La": 65, "Y": 0, "Sc": 0, "Ta": 0, "Ti": 0, "nitrogen": 12}, "nominal_atomic_percent": {"La": 25.19, "Si": 13.56, "O": 53.89, "N": 7.35}, "method": "One small cell of this glass, which a learned potential quenched from the melt. r²SCAN in the DFT code relaxed the atoms without spin, in a cell whose volume the potential had set, and HSE06 was run on the result. A gap lies between a cell's highest filled and lowest empty levels at Γ, so tail and defect states count. The formation energy is from the elements' crystals and O₂ and N₂ molecules, with no correction. The quench is many orders of magnitude faster than any real melt's, and the glass has no hydrogen or pores, so a deposited film may be denser or lighter. This composition may crystallise, unmix or lose nitrogen when it is really melted.", "check_against_measurements": "None of these values has been checked against measurements.", "atoms_in_the_cell": {"La": 20, "N": 6, "O": 43, "Si": 11}, "shows_crystalline_order": false, "formation_energy_ev_per_atom": -3.209, "r2scan_gap_ev": 3.814, "hse06_gap_ev": 4.824, "relaxation": {"converged": true, "steps": 9, "energy_change_ev": -0.167, "largest_force_left_ev_per_angstrom": 0.033}, "structure_from_the_learned_potential": {"cubic_cell_side_angstrom": 10.693, "positions_angstrom": {"La": [[3.714, 3.877, 4.463], [10.625, 1.646, 7.534], [3.998, 1.106, 0.879], [1.319, 0.961, 3.938], [6.117, 6.709, 4.075], [3.204, 8.592, 2.43], [9.956, 8.594, 3.046], [0.596, 4.786, 2.228], [3.192, 0.423, 7.835], [5.789, 6.227, 7.689], [6.587, 8.725, 0.57], [0.852, 9.715, 10.438], [1.588, 5.231, 8.891], [8.417, 3.962, 9.781], [7.296, 0.071, 8.229], [8.545, 1.182, 1.545], [7.507, 3.243, 6.219], [5.527, 0.604, 4.146], [2.192, 7.359, 5.675], [4.095, 5.561, 0.815]], "N": [[9.413, 7.643, 6.843], [10.014, 10.056, 5.274], [1.522, 1.224, 9.619], [10.422, 5.872, 4.761], [3.885, 8.21, 7.518], [5.45, 3.61, 0.21]], "O": [[7.882, 10.306, 3.431], [8.401, 2.143, 8.229], [10.125, 5.379, 0.128], [4.579, 1.908, 8.989], [1.632, 4.981, 6.492], [1.505, 8.667, 3.945], [8.353, 7.445, 4.233], [1.147, 8.959, 7.046], [2.671, 5.619, 2.669], [5.575, 4.536, 2.713], [7.734, 0.912, 5.701], [0.457, 7.418, 1.261], [3.593, 9.651, 9.86], [6.288, 8.018, 6.211], [9.602, 1.499, 3.778], [10.033, 3.558, 6.271], [6.286, 3.896, 8.282], [1.899, 1.325, 6.167], [6.161, 1.94, 2.245], [7.512, 8.454, 8.845], [8.495, 7.36, 1.11], [2.007, 3.79, 0.233], [7.891, 3.675, 1.402], [9.687, 10.135, 7.985], [4.238, 8.81, 4.814], [0.105, 3.394, 9.182], [4.963, 10.091, 2.024], [5.208, 7.299, 1.987], [2.092, 10.439, 1.632], [8.15, 5.966, 8.63], [5.054, 7.35, 9.837], [3.919, 4.646, 8.954], [7.091, 0.181, 10.521], [4.512, 5.831, 5.54], [9.982, 7.652, 9.536], [2.472, 7.251, 9.792], [10.606, 2.475, 0.996], [9.843, 10.034, 1.182], [5.474, 2.683, 5.276], [5.242, 10.449, 6.672], [1.147, 3.569, 4.267], [3.442, 1.712, 3.304], [7.741, 5.588, 5.826]], "Si": [[10.255, 9.201, 6.728], [3.738, 8.139, 9.222], [0.413, 4.476, 5.465], [6.292, 3.47, 1.681], [9.021, 6.587, 5.466], [9.862, 6.959, 0.355], [5.033, 3.449, 9.267], [0.935, 2.606, 10.418], [4.925, 8.869, 6.324], [8.729, 7.47, 8.421], [8.796, 0.322, 4.614]]}}, "structure_relaxed_by_dft": {"cubic_cell_side_angstrom": 10.693, "positions_angstrom": {"La": [[3.686, 3.825, 4.495], [10.588, 1.673, 7.415], [4.075, 1.041, 0.873], [1.362, 0.797, 3.92], [6.107, 6.688, 4.083], [3.156, 8.539, 2.379], [9.931, 8.581, 3.056], [0.624, 4.714, 2.217], [3.188, 0.454, 7.807], [5.786, 6.233, 7.699], [6.597, 8.673, 0.587], [0.828, 9.744, 10.379], [1.601, 5.283, 8.896], [8.473, 3.953, 9.833], [7.266, 0.078, 8.266], [8.521, 1.166, 1.547], [7.451, 3.273, 6.253], [5.556, 0.58, 4.164], [2.134, 7.424, 5.699], [4.132, 5.534, 0.831]], "N": [[9.395, 7.664, 6.882], [10.019, 10.06, 5.297], [1.467, 1.221, 9.495], [10.426, 5.969, 4.766], [3.886, 8.162, 7.511], [5.472, 3.594, 0.222]], "O": [[7.889, 10.331, 3.449], [8.399, 2.13, 8.312], [10.205, 5.399, 0.102], [4.591, 1.924, 8.972], [1.568, 5.04, 6.526], [1.508, 8.781, 3.957], [8.313, 7.5, 4.281], [1.12, 9.014, 7.095], [2.671, 5.582, 2.652], [5.559, 4.506, 2.734], [7.808, 0.989, 5.7], [0.49, 7.439, 1.301], [3.647, 9.677, 9.819], [6.288, 8.012, 6.21], [9.682, 1.453, 3.733], [9.958, 3.613, 6.199], [6.297, 3.907, 8.303], [1.932, 1.324, 6.118], [6.182, 1.92, 2.259], [7.531, 8.46, 8.903], [8.543, 7.31, 1.146], [1.985, 3.737, 0.218], [7.893, 3.674, 1.451], [9.653, 10.171, 8.006], [4.21, 8.732, 4.815], [0.144, 3.459, 9.064], [4.964, 10.023, 2.044], [5.205, 7.257, 1.983], [2.133, 10.425, 1.571], [8.159, 5.971, 8.682], [5.049, 7.352, 9.844], [3.937, 4.654, 8.974], [6.969, 0.147, 10.54], [4.604, 5.726, 5.581], [10.004, 7.679, 9.573], [2.465, 7.317, 9.816], [10.474, 2.49, 0.795], [9.839, 10.028, 1.169], [5.456, 2.61, 5.299], [5.22, 10.415, 6.623], [1.138, 3.647, 4.287], [3.453, 1.699, 3.281], [7.752, 5.595, 5.841]], "Si": [[10.218, 9.232, 6.765], [3.75, 8.158, 9.223], [0.374, 4.544, 5.462], [6.3, 3.455, 1.713], [8.998, 6.625, 5.485], [9.917, 6.963, 0.381], [5.047, 3.45, 9.274], [0.91, 2.601, 10.306], [4.914, 8.836, 6.312], [8.741, 7.47, 8.471], [8.834, 0.348, 4.616]]}}, "run_times": ["a learned potential's quench at 7 K/ps in LAMMPS, 4 melts to a run, 4 runs (400 atoms): 2,593 to 2,724 s each on 4 vCPUs (AMD EPYC).", "a learned potential's quench of 6 small cells in LAMMPS (80 atoms): 205 s on 4 vCPUs (AMD EPYC).", "r²SCAN relaxation, 6 runs (80 atoms): 35 to 136 s each on 16 vCPUs (AMD EPYC, Intel Xeon).", "r²SCAN single point, 6 runs (80 atoms): 7 to 15 s each on 16 vCPUs (AMD EPYC, Intel Xeon).", "HSE06 single point, 6 runs (80 atoms): 22 to 26 s each on 16 vCPUs (AMD EPYC, Intel Xeon)."]}